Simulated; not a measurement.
{"series": "Thermal ALD on Cu(111) with SiH4", "what_changes": "the metal's precursor", "about": "These values are gathered from the members' own records, and the series may have further members that aren't given here. A pair of members is compared in the methods that have both. The methods disagree on it if two put it in opposite orders, each by more than any stated margin, and it's otherwise too close to tell if one is within that margin. Signs are counted likewise. A percentage is null where the mean size is within the margin. Agreement between methods doesn't show that they're right.", "quantities": [{"quantity": "the lowest temperature at which the film grows, limited or not, in K", "methods_and_checks": ["Our own mean-field simulations of thermal ALD on one face of the film, every 25 °C from 50 to 650 °C, with rate constants from plane-wave DFT: rev-vdW-DF2's structures and vibrations, and each functional's single points. Doses are 10 Pa of the precursor for 2 s and 100 Pa of each co-reactant for 10 s. optB88-vdW is close kin to rev-vdW-DF2, and RPBE has no dispersion, which can give a molecule a false barrier to landing. The model has only the film's own surface and buries free carbon only where a quantity says so, so it can miss the decomposition that ends a real window. It assumes that by-products never return, so that an uphill cycle can run, that a dose of Si or B limits itself, and that just one layer of a compound film can react in a cycle, and mixes freely. It also assumes that H and a co-reactant's own species don't crowd the precursor's, though in DFT's layers they do. Many windows rest on that, so a note gives rev-vdW-DF2's value with shared crowding where it differs. Each cycle has its own list of steps, whose choice can change a carbon-bearing precursor's growth hundreds of times, and decide whether there is any. A full layer can jam, since a step's products need their whole size in it, which can give a false lack of growth. Growth can be very sensitive to those sizes: making one residue 7% smaller cut one cycle's a hundredfold, and giving fragments that differ only in H their own sizes, in place of one, moved some onsets by over 200 K, in several functionals alike. Growth counts as the film's where it's near its composition, the precursor doesn't go on depositing with its residues, and no one foreign solid stays favoured, with over one atom a nm² of its foreign elements on the face, through all the doses (in unlimited growth, the precursor's) of the last cycle, or of most of the last ones where they swing. One usually is after some dose, so a real film may be impure. Growth doesn't count as self-limited where a longer dose of the precursor, or of a co-reactant with Al or Zn, was found to raise the deposit steeply, to several layers. All four functionals put every checked deposition from a halide, a carbonyl or RuO4 too far uphill, by about half of its enthalpy's mean size, so a lack of growth, or etching, may be false even where they agree. This model missed our pass mark against published processes (70% of each outcome right, and temperatures within 50 K, better than guessing their median and 75% in order). So did an earlier version, whose cases guided its changes. It ran at its own doses, on flat faces, and is fitted to no case, but wasn't built blind to any. Growth counted, self-limited or not, at any temperature that the paper tried, unless one foreign solid stayed favoured. The figures are rev-vdW-DF2's. Its new cases are too few for a pass. Of 6 processes that grew the metal, it grew it in 3, but all of those are just old cases with one more dose. In 6 that grew an oxide or a nitride, it grew no metal, but nothing else either. For 7 precursors, its temperatures of decomposition were a mean 219 K from the published ones (42% of the absolute temperature; +162 K with its sign), or 120 K (23%; +40 K) if their carbon can become graphite, against 85 K for guessing their median. Many of the published ones are only upper bounds, and one is disputed. On the old cases, which are no test of the changes, it grew the metal in 19 of the 24 that did (RPBE in 4, and rev-vdW-DF2 in 2 if every adsorbate crowds every other), and wrongly in 3 of the 11 that didn't. It was off by 78 K (16%; +58 K) in 18 lowest reported temperatures of growth, against 47 K for guessing, and by 267 K (50%; +255 K) in 8 of decomposition, or 126 K (24%; +37 K) with graphite, against 86 K. Temperatures outside 50 to 650 °C count as those ends, and without graphite 9 of the 15 precursors didn't decompose below 650 °C. Most of the processes that grew the metal burn the ligands of Ru, Rh or Ir, and none confirms the model's growth from a chloride, or of a silicide or an aluminide. The model also missed our pass mark on published processes for Co, Cu, Ni, Pt, W and four nitrides, with no silicide or aluminide among them. They were listed beforehand, but the model was then changed after runs on closely related cycles, and a few weren't calculated. In rev-vdW-DF2 it grew the metal in 13 of 15 that did (7 if every adsorbate crowds every other, and 4 in RPBE), though two of those were only a Cu precursor's own decomposition. The count stayed at 13 until more of nitrogen's steps were added, which made it 14, but that came after these results had been seen, so the gain is no test. It grew the metal in just 2 of 12 more that had been set aside as poorer tests. It grew a conducting nitride in 2 of 10 that did, and only from 450 °C. Of 28 that gave an oxide, another nitride or nothing, it wrongly grew the conductor in 11 (4 with that crowding), and nothing in 14. With O₂ or O₃ as the only co-reactant, all 12 processes of Co, Cu, Ni and W really gave oxides, but it gave the metal in 7. It was off by a mean 122 K (23% of the absolute temperature; +89 K with its sign) in 11 lowest reported temperatures of growth, most of all on the nitrides, against 79 K for guessing their median. In 11 temperatures of decomposition, many only bounds and none on Cu or Ni, it was off by 264 K (51%; +264 K), or 135 K (26%; +84 K) with graphite, against 66 K. Those figures count as 650 °C the 2 that didn't grow below that, and the 7 that didn't decompose (1 with graphite)."], "members": [{"member": "Cu(P(CH3)3)(acac)", "note": "None up to 923 K in rev-vdW-DF2, r²SCAN+rVV10, optB88-vdW and RPBE. The cycles already deposit from 323 K in rev-vdW-DF2 (solid SiO2), 323 K in r²SCAN+rVV10 (solid SiO2) and 323 K in optB88-vdW (solid SiO2), and only the favouring of that solid keeps this from counting. How much of it would form wasn't calculated. The precursor's carbon has no sink in the model's main runs, so any that stays shuts the face, and limits the growth by assumption. A lack of deposition by the precursor alone, or a window's upper end, is therefore no sign that it's stable. In the other limit, if its carbon can also become graphite with no barrier, which may be too easy, the precursor alone first goes on depositing at 50 °C in rev-vdW-DF2. Only bare C atoms and chains become graphite, so any other fragments can jam the face, and delay that by over 100 K. Growth counts as self-limited at 175 °C in optB88-vdW, though it's unlimited at a lower temperature. Only thresholds tell the two apart, so it may still rise in step with the dose. "}, {"member": "Cu(acac)2", "note": "None up to 923 K in rev-vdW-DF2, r²SCAN+rVV10, optB88-vdW and RPBE. The cycles already deposit from 923 K in rev-vdW-DF2 (solid SiC), and only the favouring of that solid keeps this from counting. How much of it would form wasn't calculated. As the precursor lands, a ligand already lets go of much of its hold on the metal, so its binding includes that, and its first barriers aren't those of the whole molecule. Whether a search finds such a form is partly chance, and can make similar precursors' binding differ by over 2 eV. The precursor's carbon has no sink in the model's main runs, so any that stays shuts the face, and limits the growth by assumption. A lack of deposition by the precursor alone, or a window's upper end, is therefore no sign that it's stable. In the other limit, if its carbon can also become graphite with no barrier, which may be too easy, the precursor alone first goes on depositing at 450 °C in rev-vdW-DF2. Only bare C atoms and chains become graphite, so any other fragments can jam the face, and delay that by over 100 K."}, {"member": "Cu(dmap)2", "note": "None up to 923 K in rev-vdW-DF2, r²SCAN+rVV10, optB88-vdW and RPBE. The cycles already deposit from 323 K in rev-vdW-DF2 (solid Si), 323 K in r²SCAN+rVV10 (solid Si) and 323 K in optB88-vdW (solid Si), and only the favouring of that solid keeps this from counting. How much of it would form wasn't calculated. Its outcome depends on steps whose tops weren't found. Published ALD with this precursor runs at 80 to 175 °C, so any deposition by itself there, and the unlimited growth that follows from it, are probably false. As the precursor lands, a ligand already lets go of much of its hold on the metal, so its binding includes that, and its first barriers aren't those of the whole molecule. Whether a search finds such a form is partly chance, and can make similar precursors' binding differ by over 2 eV. The precursor's carbon has no sink in the model's main runs, so any that stays shuts the face, and limits the growth by assumption. A lack of deposition by the precursor alone, or a window's upper end, is therefore no sign that it's stable. In the other limit, if its carbon can also become graphite with no barrier, which may be too easy, the precursor alone first goes on depositing at 50 °C in rev-vdW-DF2. Only bare C atoms and chains become graphite, so any other fragments can jam the face, and delay that by over 100 K."}, {"member": "Cu(hfac)(cod)", "note": "None up to 923 K in rev-vdW-DF2, r²SCAN+rVV10, optB88-vdW and RPBE. The cycles already deposit from 323 K in rev-vdW-DF2 (solid Si), 323 K in r²SCAN+rVV10 (solid Si) and 323 K in optB88-vdW (solid Si), and only the favouring of that solid keeps this from counting. How much of it would form wasn't calculated. As the precursor lands, a ligand already lets go of much of its hold on the metal, so its binding includes that, and its first barriers aren't those of the whole molecule. Whether a search finds such a form is partly chance, and can make similar precursors' binding differ by over 2 eV. The precursor's carbon has no sink in the model's main runs, so any that stays shuts the face, and limits the growth by assumption. A lack of deposition by the precursor alone, or a window's upper end, is therefore no sign that it's stable. In the other limit, if its carbon can also become graphite with no barrier, which may be too easy, the precursor alone first goes on depositing at 50 °C in rev-vdW-DF2. Only bare C atoms and chains become graphite, so any other fragments can jam the face, and delay that by over 100 K. Growth counts as self-limited at 175 to 200 °C in rev-vdW-DF2; 225 to 250 °C in optB88-vdW, though it's unlimited at a lower temperature. Only thresholds tell the two apart, so it may still rise in step with the dose."}, {"member": "Cu(hfac)(vtms)", "note": "None up to 923 K in rev-vdW-DF2, r²SCAN+rVV10, optB88-vdW and RPBE. The precursor's carbon has no sink in the model's main runs, so any that stays shuts the face, and limits the growth by assumption. A lack of deposition by the precursor alone, or a window's upper end, is therefore no sign that it's stable. In the other limit, if its carbon can also become graphite with no barrier, which may be too easy, the precursor alone still stops up to 650 °C in rev-vdW-DF2. Other residues, or fragments that don't reach bare C, can still shut the face, so that is no sign of stability either."}, {"member": "Cu(hfac)2", "note": "None up to 923 K in rev-vdW-DF2, r²SCAN+rVV10, optB88-vdW and RPBE. As the precursor lands, a ligand already lets go of much of its hold on the metal, so its binding includes that, and its first barriers aren't those of the whole molecule. Whether a search finds such a form is partly chance, and can make similar precursors' binding differ by over 2 eV. The precursor's carbon has no sink in the model's main runs, so any that stays shuts the face, and limits the growth by assumption. A lack of deposition by the precursor alone, or a window's upper end, is therefore no sign that it's stable. In the other limit, if its carbon can also become graphite with no barrier, which may be too easy, the precursor alone still stops up to 650 °C in rev-vdW-DF2. Other residues, or fragments that don't reach bare C, can still shut the face, so that is no sign of stability either."}, {"member": "[Cu(Me-amd)]2", "note": "None up to 923 K in rev-vdW-DF2, r²SCAN+rVV10, optB88-vdW and RPBE. The cycles already deposit from 398 K in rev-vdW-DF2 (solid Si), 348 K in r²SCAN+rVV10 (solid Si), 373 K in optB88-vdW (solid Si) and 698 K in RPBE (solid Si), and only the favouring of that solid keeps this from counting. How much of it would form wasn't calculated. As the precursor lands, a ligand already lets go of much of its hold on the metal, so its binding includes that, and its first barriers aren't those of the whole molecule. Whether a search finds such a form is partly chance, and can make similar precursors' binding differ by over 2 eV. The precursor's carbon has no sink in the model's main runs, so any that stays shuts the face, and limits the growth by assumption. A lack of deposition by the precursor alone, or a window's upper end, is therefore no sign that it's stable. In the other limit, if its carbon can also become graphite with no barrier, which may be too easy, the precursor alone first goes on depositing at 125 °C in rev-vdW-DF2. Only bare C atoms and chains become graphite, so any other fragments can jam the face, and delay that by over 100 K."}, {"member": "[Cu(iPr-amd)]2", "note": "None up to 923 K in rev-vdW-DF2, r²SCAN+rVV10, optB88-vdW and RPBE. The cycles already deposit from 323 K in rev-vdW-DF2 (solid Si), 323 K in r²SCAN+rVV10 (solid Si), 323 K in optB88-vdW (solid Si) and 923 K in RPBE (solid C), and only the favouring of that solid keeps this from counting. How much of it would form wasn't calculated. As the precursor lands, a ligand already lets go of much of its hold on the metal, so its binding includes that, and its first barriers aren't those of the whole molecule. Whether a search finds such a form is partly chance, and can make similar precursors' binding differ by over 2 eV. The precursor's carbon has no sink in the model's main runs, so any that stays shuts the face, and limits the growth by assumption. A lack of deposition by the precursor alone, or a window's upper end, is therefore no sign that it's stable. In the other limit, if its carbon can also become graphite with no barrier, which may be too easy, the precursor alone first goes on depositing at 50 °C in rev-vdW-DF2. Only bare C atoms and chains become graphite, so any other fragments can jam the face, and delay that by over 100 K."}, {"member": "[CuCl]3", "note": "With shared crowding, 648 K. The cycles already deposit from 323 K in rev-vdW-DF2 (solid Cu15Si4), 398 K in r²SCAN+rVV10 (solid Si) and 323 K in optB88-vdW (solid Si), and only the favouring of that solid keeps this from counting. How much of it would form wasn't calculated. For this halide the functionals may err downhill. rev-vdW-DF2's enthalpy of 1/4 [CuCl]4(g) → Cu(s) + 1/2 Cl2(g) at 25 °C is 0.72 eV, 28% under ωB97M-V's 1.00 (which uses the metal's measured sublimation), and optB88-vdW's is near it. So their growth, above all by the precursor alone, may be false or begin too cold. In rev-vdW-DF2 CuCl's dose is over 10,000 times its vapour pressure at 50 °C, so it would probably just condense there. The model doesn't let it, so any growth there may be false. At 175 to 400 °C in rev-vdW-DF2; 325 to 400 °C in r²SCAN+rVV10; 100 to 400 °C in optB88-vdW; 300 to 325 °C in RPBE growth counts as unlimited only because it's over 30 atoms a nm². It may be saturated, since one layer of Si or B can reduce about 70. Growth counts as self-limited at 350 to 650 °C in RPBE, though it's unlimited at a lower temperature. Only thresholds tell the two apart, so it may still rise in step with the dose.", "rev-vdW-DF2": 448.0, "r²SCAN+rVV10": 623.0, "optB88-vdW": 398.0, "RPBE": 348.0}, {"member": "[CuI]3", "note": "With shared crowding, 748 K. The cycles already deposit from 398 K in rev-vdW-DF2 (solid Si), 473 K in r²SCAN+rVV10 (solid Cu15Si4), 373 K in optB88-vdW (solid Si) and 523 K in RPBE (solid Cu15Si4), and only the favouring of that solid keeps this from counting. How much of it would form wasn't calculated. For this halide the functionals may err downhill. rev-vdW-DF2's enthalpy of 1/4 [CuI]4(g) → Cu(s) + 1/2 I2(g) at 25 °C is 0.16 eV, 62% under ωB97M-V's 0.42 (which uses the metal's measured sublimation), and optB88-vdW's is near it. So their growth, above all by the precursor alone, may be false or begin too cold. In rev-vdW-DF2 CuI's dose is over 10,000 times its vapour pressure at 50 to 175 °C, so it would probably just condense there. The model doesn't let it, so any growth there may be false.", "rev-vdW-DF2": 723.0, "r²SCAN+rVV10": 923.0, "optB88-vdW": 573.0, "RPBE": 673.0}], "agreement": {"margin": 25.0, "all methods but RPBE": {"on_each_member's_sign": {"agree": 2, "disagree": 0}, "on_each_pair's_order": {"agree": 1, "disagree": 0}}, "all methods": {"on_each_member's_sign": {"agree": 2, "disagree": 0}, "on_each_pair's_order": {"agree": 1, "disagree": 0}}, "r²SCAN+rVV10 against rev-vdW-DF2": {"on_each_member's_sign": {"agree": 2, "disagree": 0}, "on_each_pair's_order": {"agree": 1, "disagree": 0}, "mean_difference": 188.0, "mean_absolute_difference_as_percent_of_the_mean_size": 32.0, "mean_absolute_difference_in_changes_between_members_as_percent_of_their_mean_size": 9.1}, "optB88-vdW against rev-vdW-DF2": {"on_each_member's_sign": {"agree": 2, "disagree": 0}, "on_each_pair's_order": {"agree": 1, "disagree": 0}, "mean_difference": -100.0, "mean_absolute_difference_as_percent_of_the_mean_size": 17.1, "mean_absolute_difference_in_changes_between_members_as_percent_of_their_mean_size": 36.4}, "RPBE against rev-vdW-DF2": {"on_each_member's_sign": {"agree": 2, "disagree": 0}, "on_each_pair's_order": {"agree": 1, "disagree": 0}, "mean_difference": -75.0, "mean_absolute_difference_as_percent_of_the_mean_size": 12.8, "mean_absolute_difference_in_changes_between_members_as_percent_of_their_mean_size": 18.2}}}, {"quantity": "the lowest temperature at which the precursor by itself goes on depositing its metal, or a carbide, nitride, oxide or phosphide of it, in K", "methods_and_checks": ["Our own mean-field simulations of thermal ALD on one face of the film, every 25 °C from 50 to 650 °C, with rate constants from plane-wave DFT: rev-vdW-DF2's structures and vibrations, and each functional's single points. Doses are 10 Pa of the precursor for 2 s and 100 Pa of each co-reactant for 10 s. optB88-vdW is close kin to rev-vdW-DF2, and RPBE has no dispersion, which can give a molecule a false barrier to landing. The model has only the film's own surface and buries free carbon only where a quantity says so, so it can miss the decomposition that ends a real window. It assumes that by-products never return, so that an uphill cycle can run, that a dose of Si or B limits itself, and that just one layer of a compound film can react in a cycle, and mixes freely. It also assumes that H and a co-reactant's own species don't crowd the precursor's, though in DFT's layers they do. Many windows rest on that, so a note gives rev-vdW-DF2's value with shared crowding where it differs. Each cycle has its own list of steps, whose choice can change a carbon-bearing precursor's growth hundreds of times, and decide whether there is any. A full layer can jam, since a step's products need their whole size in it, which can give a false lack of growth. Growth can be very sensitive to those sizes: making one residue 7% smaller cut one cycle's a hundredfold, and giving fragments that differ only in H their own sizes, in place of one, moved some onsets by over 200 K, in several functionals alike. Growth counts as the film's where it's near its composition, the precursor doesn't go on depositing with its residues, and no one foreign solid stays favoured, with over one atom a nm² of its foreign elements on the face, through all the doses (in unlimited growth, the precursor's) of the last cycle, or of most of the last ones where they swing. One usually is after some dose, so a real film may be impure. Growth doesn't count as self-limited where a longer dose of the precursor, or of a co-reactant with Al or Zn, was found to raise the deposit steeply, to several layers. All four functionals put every checked deposition from a halide, a carbonyl or RuO4 too far uphill, by about half of its enthalpy's mean size, so a lack of growth, or etching, may be false even where they agree. This model missed our pass mark against published processes (70% of each outcome right, and temperatures within 50 K, better than guessing their median and 75% in order). So did an earlier version, whose cases guided its changes. It ran at its own doses, on flat faces, and is fitted to no case, but wasn't built blind to any. Growth counted, self-limited or not, at any temperature that the paper tried, unless one foreign solid stayed favoured. The figures are rev-vdW-DF2's. Its new cases are too few for a pass. Of 6 processes that grew the metal, it grew it in 3, but all of those are just old cases with one more dose. In 6 that grew an oxide or a nitride, it grew no metal, but nothing else either. For 7 precursors, its temperatures of decomposition were a mean 219 K from the published ones (42% of the absolute temperature; +162 K with its sign), or 120 K (23%; +40 K) if their carbon can become graphite, against 85 K for guessing their median. Many of the published ones are only upper bounds, and one is disputed. On the old cases, which are no test of the changes, it grew the metal in 19 of the 24 that did (RPBE in 4, and rev-vdW-DF2 in 2 if every adsorbate crowds every other), and wrongly in 3 of the 11 that didn't. It was off by 78 K (16%; +58 K) in 18 lowest reported temperatures of growth, against 47 K for guessing, and by 267 K (50%; +255 K) in 8 of decomposition, or 126 K (24%; +37 K) with graphite, against 86 K. Temperatures outside 50 to 650 °C count as those ends, and without graphite 9 of the 15 precursors didn't decompose below 650 °C. Most of the processes that grew the metal burn the ligands of Ru, Rh or Ir, and none confirms the model's growth from a chloride, or of a silicide or an aluminide. The model also missed our pass mark on published processes for Co, Cu, Ni, Pt, W and four nitrides, with no silicide or aluminide among them. They were listed beforehand, but the model was then changed after runs on closely related cycles, and a few weren't calculated. In rev-vdW-DF2 it grew the metal in 13 of 15 that did (7 if every adsorbate crowds every other, and 4 in RPBE), though two of those were only a Cu precursor's own decomposition. The count stayed at 13 until more of nitrogen's steps were added, which made it 14, but that came after these results had been seen, so the gain is no test. It grew the metal in just 2 of 12 more that had been set aside as poorer tests. It grew a conducting nitride in 2 of 10 that did, and only from 450 °C. Of 28 that gave an oxide, another nitride or nothing, it wrongly grew the conductor in 11 (4 with that crowding), and nothing in 14. With O₂ or O₃ as the only co-reactant, all 12 processes of Co, Cu, Ni and W really gave oxides, but it gave the metal in 7. It was off by a mean 122 K (23% of the absolute temperature; +89 K with its sign) in 11 lowest reported temperatures of growth, most of all on the nitrides, against 79 K for guessing their median. In 11 temperatures of decomposition, many only bounds and none on Cu or Ni, it was off by 264 K (51%; +264 K), or 135 K (26%; +84 K) with graphite, against 66 K. Those figures count as 650 °C the 2 that didn't grow below that, and the 7 that didn't decompose (1 with graphite)."], "members": [{"member": "Cu(P(CH3)3)(acac)", "note": "No temperature can be given in RPBE. Perhaps lower in rev-vdW-DF2, r²SCAN+rVV10 and optB88-vdW. The precursor's carbon has no sink in the model's main runs, so any that stays shuts the face, and limits the growth by assumption. A lack of deposition by the precursor alone, or a window's upper end, is therefore no sign that it's stable. In the other limit, if its carbon can also become graphite with no barrier, which may be too easy, the precursor alone first goes on depositing at 50 °C in rev-vdW-DF2. Only bare C atoms and chains become graphite, so any other fragments can jam the face, and delay that by over 100 K.", "rev-vdW-DF2": 323.0, "r²SCAN+rVV10": 323.0, "optB88-vdW": 323.0}, {"member": "Cu(acac)2", "note": "No temperature can be given in RPBE. With shared crowding, none. As the precursor lands, a ligand already lets go of much of its hold on the metal, so its binding includes that, and its first barriers aren't those of the whole molecule. Whether a search finds such a form is partly chance, and can make similar precursors' binding differ by over 2 eV. The precursor's carbon has no sink in the model's main runs, so any that stays shuts the face, and limits the growth by assumption. A lack of deposition by the precursor alone, or a window's upper end, is therefore no sign that it's stable. In the other limit, if its carbon can also become graphite with no barrier, which may be too easy, the precursor alone first goes on depositing at 450 °C in rev-vdW-DF2. Only bare C atoms and chains become graphite, so any other fragments can jam the face, and delay that by over 100 K.", "rev-vdW-DF2": 923.0, "r²SCAN+rVV10": 923.0, "optB88-vdW": 923.0}, {"member": "Cu(dmap)2", "note": "No temperature can be given in RPBE. Perhaps lower in rev-vdW-DF2, r²SCAN+rVV10 and optB88-vdW. Its outcome depends on steps whose tops weren't found. Published ALD with this precursor runs at 80 to 175 °C, so any deposition by itself there, and the unlimited growth that follows from it, are probably false. As the precursor lands, a ligand already lets go of much of its hold on the metal, so its binding includes that, and its first barriers aren't those of the whole molecule. Whether a search finds such a form is partly chance, and can make similar precursors' binding differ by over 2 eV. The precursor's carbon has no sink in the model's main runs, so any that stays shuts the face, and limits the growth by assumption. A lack of deposition by the precursor alone, or a window's upper end, is therefore no sign that it's stable. In the other limit, if its carbon can also become graphite with no barrier, which may be too easy, the precursor alone first goes on depositing at 50 °C in rev-vdW-DF2. Only bare C atoms and chains become graphite, so any other fragments can jam the face, and delay that by over 100 K.", "rev-vdW-DF2": 323.0, "r²SCAN+rVV10": 323.0, "optB88-vdW": 323.0}, {"member": "Cu(hfac)(cod)", "note": "No temperature can be given in RPBE. Perhaps lower in rev-vdW-DF2, r²SCAN+rVV10 and optB88-vdW. As the precursor lands, a ligand already lets go of much of its hold on the metal, so its binding includes that, and its first barriers aren't those of the whole molecule. Whether a search finds such a form is partly chance, and can make similar precursors' binding differ by over 2 eV. The precursor's carbon has no sink in the model's main runs, so any that stays shuts the face, and limits the growth by assumption. A lack of deposition by the precursor alone, or a window's upper end, is therefore no sign that it's stable. In the other limit, if its carbon can also become graphite with no barrier, which may be too easy, the precursor alone first goes on depositing at 50 °C in rev-vdW-DF2. Only bare C atoms and chains become graphite, so any other fragments can jam the face, and delay that by over 100 K.", "rev-vdW-DF2": 323.0, "r²SCAN+rVV10": 323.0, "optB88-vdW": 323.0}, {"member": "Cu(hfac)(vtms)", "note": "No temperature can be given in rev-vdW-DF2, r²SCAN+rVV10, optB88-vdW and RPBE. The precursor's carbon has no sink in the model's main runs, so any that stays shuts the face, and limits the growth by assumption. A lack of deposition by the precursor alone, or a window's upper end, is therefore no sign that it's stable. In the other limit, if its carbon can also become graphite with no barrier, which may be too easy, the precursor alone still stops up to 650 °C in rev-vdW-DF2. Other residues, or fragments that don't reach bare C, can still shut the face, so that is no sign of stability either."}, {"member": "Cu(hfac)2", "note": "No temperature can be given in rev-vdW-DF2, r²SCAN+rVV10, optB88-vdW and RPBE. As the precursor lands, a ligand already lets go of much of its hold on the metal, so its binding includes that, and its first barriers aren't those of the whole molecule. Whether a search finds such a form is partly chance, and can make similar precursors' binding differ by over 2 eV. The precursor's carbon has no sink in the model's main runs, so any that stays shuts the face, and limits the growth by assumption. A lack of deposition by the precursor alone, or a window's upper end, is therefore no sign that it's stable. In the other limit, if its carbon can also become graphite with no barrier, which may be too easy, the precursor alone still stops up to 650 °C in rev-vdW-DF2. Other residues, or fragments that don't reach bare C, can still shut the face, so that is no sign of stability either."}, {"member": "[Cu(Me-amd)]2", "note": "As the precursor lands, a ligand already lets go of much of its hold on the metal, so its binding includes that, and its first barriers aren't those of the whole molecule. Whether a search finds such a form is partly chance, and can make similar precursors' binding differ by over 2 eV. The precursor's carbon has no sink in the model's main runs, so any that stays shuts the face, and limits the growth by assumption. A lack of deposition by the precursor alone, or a window's upper end, is therefore no sign that it's stable. In the other limit, if its carbon can also become graphite with no barrier, which may be too easy, the precursor alone first goes on depositing at 125 °C in rev-vdW-DF2. Only bare C atoms and chains become graphite, so any other fragments can jam the face, and delay that by over 100 K.", "rev-vdW-DF2": 398.0, "r²SCAN+rVV10": 348.0, "optB88-vdW": 398.0, "RPBE": 698.0}, {"member": "[Cu(iPr-amd)]2", "note": "No temperature can be given in RPBE. Perhaps lower in rev-vdW-DF2, r²SCAN+rVV10 and optB88-vdW. As the precursor lands, a ligand already lets go of much of its hold on the metal, so its binding includes that, and its first barriers aren't those of the whole molecule. Whether a search finds such a form is partly chance, and can make similar precursors' binding differ by over 2 eV. The precursor's carbon has no sink in the model's main runs, so any that stays shuts the face, and limits the growth by assumption. A lack of deposition by the precursor alone, or a window's upper end, is therefore no sign that it's stable. In the other limit, if its carbon can also become graphite with no barrier, which may be too easy, the precursor alone first goes on depositing at 50 °C in rev-vdW-DF2. Only bare C atoms and chains become graphite, so any other fragments can jam the face, and delay that by over 100 K.", "rev-vdW-DF2": 323.0, "r²SCAN+rVV10": 323.0, "optB88-vdW": 323.0}, {"member": "[CuCl]3", "note": "None up to 923 K in RPBE. For this halide the functionals may err downhill. rev-vdW-DF2's enthalpy of 1/4 [CuCl]4(g) → Cu(s) + 1/2 Cl2(g) at 25 °C is 0.72 eV, 28% under ωB97M-V's 1.00 (which uses the metal's measured sublimation), and optB88-vdW's is near it. So their growth, above all by the precursor alone, may be false or begin too cold. In rev-vdW-DF2 CuCl's dose is over 10,000 times its vapour pressure at 50 °C, so it would probably just condense there. The model doesn't let it, so any growth there may be false.", "rev-vdW-DF2": 773.0, "r²SCAN+rVV10": 798.0, "optB88-vdW": 798.0}, {"member": "[CuI]3", "note": "For this halide the functionals may err downhill. rev-vdW-DF2's enthalpy of 1/4 [CuI]4(g) → Cu(s) + 1/2 I2(g) at 25 °C is 0.16 eV, 62% under ωB97M-V's 0.42 (which uses the metal's measured sublimation), and optB88-vdW's is near it. So their growth, above all by the precursor alone, may be false or begin too cold. In rev-vdW-DF2 CuI's dose is over 10,000 times its vapour pressure at 50 to 175 °C, so it would probably just condense there. The model doesn't let it, so any growth there may be false.", "rev-vdW-DF2": 598.0, "r²SCAN+rVV10": 673.0, "optB88-vdW": 598.0, "RPBE": 548.0}], "agreement": {"margin": 25.0, "all methods but RPBE": {"on_each_member's_sign": {"agree": 8, "disagree": 0}, "on_each_pair's_order": {"agree": 18, "disagree": 0, "too_close_to_tell": 10}}, "all methods": {"on_each_member's_sign": {"agree": 8, "disagree": 0}, "on_each_pair's_order": {"agree": 17, "disagree": 1, "too_close_to_tell": 10}}, "r²SCAN+rVV10 against rev-vdW-DF2": {"on_each_member's_sign": {"agree": 8, "disagree": 0}, "on_each_pair's_order": {"agree": 18, "disagree": 0, "too_close_to_tell": 10}, "mean_difference": 6.25, "mean_absolute_difference_as_percent_of_the_mean_size": 3.8, "mean_absolute_difference_in_changes_between_members_as_percent_of_their_mean_size": 13.6}, "optB88-vdW against rev-vdW-DF2": {"on_each_member's_sign": {"agree": 8, "disagree": 0}, "on_each_pair's_order": {"agree": 22, "disagree": 0, "too_close_to_tell": 6}, "mean_difference": 3.12, "mean_absolute_difference_as_percent_of_the_mean_size": 0.6, "mean_absolute_difference_in_changes_between_members_as_percent_of_their_mean_size": 2.4}, "RPBE against rev-vdW-DF2": {"on_each_member's_sign": {"agree": 2, "disagree": 0}, "on_each_pair's_order": {"agree": 0, "disagree": 1}, "mean_difference": 125.0, "mean_absolute_difference_as_percent_of_the_mean_size": 35.1, "mean_absolute_difference_in_changes_between_members_as_percent_of_their_mean_size": 175.0}}}, {"quantity": "the lowest temperature at which one dose of the precursor by itself leaves a C atom a nm² in broken ligands, in K", "methods_and_checks": ["Our own mean-field simulations of thermal ALD on one face of the film, every 25 °C from 50 to 650 °C, with rate constants from plane-wave DFT: rev-vdW-DF2's structures and vibrations, and each functional's single points. Doses are 10 Pa of the precursor for 2 s and 100 Pa of each co-reactant for 10 s. optB88-vdW is close kin to rev-vdW-DF2, and RPBE has no dispersion, which can give a molecule a false barrier to landing. The model has only the film's own surface and buries free carbon only where a quantity says so, so it can miss the decomposition that ends a real window. It assumes that by-products never return, so that an uphill cycle can run, that a dose of Si or B limits itself, and that just one layer of a compound film can react in a cycle, and mixes freely. It also assumes that H and a co-reactant's own species don't crowd the precursor's, though in DFT's layers they do. Many windows rest on that, so a note gives rev-vdW-DF2's value with shared crowding where it differs. Each cycle has its own list of steps, whose choice can change a carbon-bearing precursor's growth hundreds of times, and decide whether there is any. A full layer can jam, since a step's products need their whole size in it, which can give a false lack of growth. Growth can be very sensitive to those sizes: making one residue 7% smaller cut one cycle's a hundredfold, and giving fragments that differ only in H their own sizes, in place of one, moved some onsets by over 200 K, in several functionals alike. Growth counts as the film's where it's near its composition, the precursor doesn't go on depositing with its residues, and no one foreign solid stays favoured, with over one atom a nm² of its foreign elements on the face, through all the doses (in unlimited growth, the precursor's) of the last cycle, or of most of the last ones where they swing. One usually is after some dose, so a real film may be impure. Growth doesn't count as self-limited where a longer dose of the precursor, or of a co-reactant with Al or Zn, was found to raise the deposit steeply, to several layers. All four functionals put every checked deposition from a halide, a carbonyl or RuO4 too far uphill, by about half of its enthalpy's mean size, so a lack of growth, or etching, may be false even where they agree. This model missed our pass mark against published processes (70% of each outcome right, and temperatures within 50 K, better than guessing their median and 75% in order). So did an earlier version, whose cases guided its changes. It ran at its own doses, on flat faces, and is fitted to no case, but wasn't built blind to any. Growth counted, self-limited or not, at any temperature that the paper tried, unless one foreign solid stayed favoured. The figures are rev-vdW-DF2's. Its new cases are too few for a pass. Of 6 processes that grew the metal, it grew it in 3, but all of those are just old cases with one more dose. In 6 that grew an oxide or a nitride, it grew no metal, but nothing else either. For 7 precursors, its temperatures of decomposition were a mean 219 K from the published ones (42% of the absolute temperature; +162 K with its sign), or 120 K (23%; +40 K) if their carbon can become graphite, against 85 K for guessing their median. Many of the published ones are only upper bounds, and one is disputed. On the old cases, which are no test of the changes, it grew the metal in 19 of the 24 that did (RPBE in 4, and rev-vdW-DF2 in 2 if every adsorbate crowds every other), and wrongly in 3 of the 11 that didn't. It was off by 78 K (16%; +58 K) in 18 lowest reported temperatures of growth, against 47 K for guessing, and by 267 K (50%; +255 K) in 8 of decomposition, or 126 K (24%; +37 K) with graphite, against 86 K. Temperatures outside 50 to 650 °C count as those ends, and without graphite 9 of the 15 precursors didn't decompose below 650 °C. Most of the processes that grew the metal burn the ligands of Ru, Rh or Ir, and none confirms the model's growth from a chloride, or of a silicide or an aluminide. The model also missed our pass mark on published processes for Co, Cu, Ni, Pt, W and four nitrides, with no silicide or aluminide among them. They were listed beforehand, but the model was then changed after runs on closely related cycles, and a few weren't calculated. In rev-vdW-DF2 it grew the metal in 13 of 15 that did (7 if every adsorbate crowds every other, and 4 in RPBE), though two of those were only a Cu precursor's own decomposition. The count stayed at 13 until more of nitrogen's steps were added, which made it 14, but that came after these results had been seen, so the gain is no test. It grew the metal in just 2 of 12 more that had been set aside as poorer tests. It grew a conducting nitride in 2 of 10 that did, and only from 450 °C. Of 28 that gave an oxide, another nitride or nothing, it wrongly grew the conductor in 11 (4 with that crowding), and nothing in 14. With O₂ or O₃ as the only co-reactant, all 12 processes of Co, Cu, Ni and W really gave oxides, but it gave the metal in 7. It was off by a mean 122 K (23% of the absolute temperature; +89 K with its sign) in 11 lowest reported temperatures of growth, most of all on the nitrides, against 79 K for guessing their median. In 11 temperatures of decomposition, many only bounds and none on Cu or Ni, it was off by 264 K (51%; +264 K), or 135 K (26%; +84 K) with graphite, against 66 K. Those figures count as 650 °C the 2 that didn't grow below that, and the 7 that didn't decompose (1 with graphite)."], "members": [{"member": "Cu(P(CH3)3)(acac)", "note": "None up to 923 K in RPBE. Perhaps lower in r²SCAN+rVV10. The precursor's carbon has no sink in the model's main runs, so any that stays shuts the face, and limits the growth by assumption. A lack of deposition by the precursor alone, or a window's upper end, is therefore no sign that it's stable. In the other limit, if its carbon can also become graphite with no barrier, which may be too easy, the precursor alone first goes on depositing at 50 °C in rev-vdW-DF2. Only bare C atoms and chains become graphite, so any other fragments can jam the face, and delay that by over 100 K.", "rev-vdW-DF2": 398.0, "r²SCAN+rVV10": 323.0, "optB88-vdW": 448.0}, {"member": "Cu(acac)2", "note": "None up to 923 K in RPBE. Perhaps lower in r²SCAN+rVV10. As the precursor lands, a ligand already lets go of much of its hold on the metal, so its binding includes that, and its first barriers aren't those of the whole molecule. Whether a search finds such a form is partly chance, and can make similar precursors' binding differ by over 2 eV. The precursor's carbon has no sink in the model's main runs, so any that stays shuts the face, and limits the growth by assumption. A lack of deposition by the precursor alone, or a window's upper end, is therefore no sign that it's stable. In the other limit, if its carbon can also become graphite with no barrier, which may be too easy, the precursor alone first goes on depositing at 450 °C in rev-vdW-DF2. Only bare C atoms and chains become graphite, so any other fragments can jam the face, and delay that by over 100 K.", "rev-vdW-DF2": 398.0, "r²SCAN+rVV10": 323.0, "optB88-vdW": 448.0}, {"member": "Cu(dmap)2", "note": "None up to 923 K in rev-vdW-DF2, optB88-vdW and RPBE. Its outcome depends on steps whose tops weren't found. Published ALD with this precursor runs at 80 to 175 °C, so any deposition by itself there, and the unlimited growth that follows from it, are probably false. As the precursor lands, a ligand already lets go of much of its hold on the metal, so its binding includes that, and its first barriers aren't those of the whole molecule. Whether a search finds such a form is partly chance, and can make similar precursors' binding differ by over 2 eV. The precursor's carbon has no sink in the model's main runs, so any that stays shuts the face, and limits the growth by assumption. A lack of deposition by the precursor alone, or a window's upper end, is therefore no sign that it's stable. In the other limit, if its carbon can also become graphite with no barrier, which may be too easy, the precursor alone first goes on depositing at 50 °C in rev-vdW-DF2. Only bare C atoms and chains become graphite, so any other fragments can jam the face, and delay that by over 100 K.", "r²SCAN+rVV10": 698.0}, {"member": "Cu(hfac)(cod)", "note": "None up to 923 K in RPBE. As the precursor lands, a ligand already lets go of much of its hold on the metal, so its binding includes that, and its first barriers aren't those of the whole molecule. Whether a search finds such a form is partly chance, and can make similar precursors' binding differ by over 2 eV. The precursor's carbon has no sink in the model's main runs, so any that stays shuts the face, and limits the growth by assumption. A lack of deposition by the precursor alone, or a window's upper end, is therefore no sign that it's stable. In the other limit, if its carbon can also become graphite with no barrier, which may be too easy, the precursor alone first goes on depositing at 50 °C in rev-vdW-DF2. Only bare C atoms and chains become graphite, so any other fragments can jam the face, and delay that by over 100 K.", "rev-vdW-DF2": 373.0, "r²SCAN+rVV10": 348.0, "optB88-vdW": 398.0}, {"member": "Cu(hfac)(vtms)", "note": "None up to 923 K in RPBE. The precursor's carbon has no sink in the model's main runs, so any that stays shuts the face, and limits the growth by assumption. A lack of deposition by the precursor alone, or a window's upper end, is therefore no sign that it's stable. In the other limit, if its carbon can also become graphite with no barrier, which may be too easy, the precursor alone still stops up to 650 °C in rev-vdW-DF2. Other residues, or fragments that don't reach bare C, can still shut the face, so that is no sign of stability either.", "rev-vdW-DF2": 373.0, "r²SCAN+rVV10": 348.0, "optB88-vdW": 398.0}, {"member": "Cu(hfac)2", "note": "None up to 923 K in RPBE. As the precursor lands, a ligand already lets go of much of its hold on the metal, so its binding includes that, and its first barriers aren't those of the whole molecule. Whether a search finds such a form is partly chance, and can make similar precursors' binding differ by over 2 eV. The precursor's carbon has no sink in the model's main runs, so any that stays shuts the face, and limits the growth by assumption. A lack of deposition by the precursor alone, or a window's upper end, is therefore no sign that it's stable. In the other limit, if its carbon can also become graphite with no barrier, which may be too easy, the precursor alone still stops up to 650 °C in rev-vdW-DF2. Other residues, or fragments that don't reach bare C, can still shut the face, so that is no sign of stability either.", "rev-vdW-DF2": 373.0, "r²SCAN+rVV10": 373.0, "optB88-vdW": 398.0}, {"member": "[Cu(Me-amd)]2", "note": "None up to 923 K in RPBE. As the precursor lands, a ligand already lets go of much of its hold on the metal, so its binding includes that, and its first barriers aren't those of the whole molecule. Whether a search finds such a form is partly chance, and can make similar precursors' binding differ by over 2 eV. The precursor's carbon has no sink in the model's main runs, so any that stays shuts the face, and limits the growth by assumption. A lack of deposition by the precursor alone, or a window's upper end, is therefore no sign that it's stable. In the other limit, if its carbon can also become graphite with no barrier, which may be too easy, the precursor alone first goes on depositing at 125 °C in rev-vdW-DF2. Only bare C atoms and chains become graphite, so any other fragments can jam the face, and delay that by over 100 K.", "rev-vdW-DF2": 398.0, "r²SCAN+rVV10": 423.0, "optB88-vdW": 698.0}, {"member": "[Cu(iPr-amd)]2", "note": "Perhaps lower in rev-vdW-DF2 and r²SCAN+rVV10. As the precursor lands, a ligand already lets go of much of its hold on the metal, so its binding includes that, and its first barriers aren't those of the whole molecule. Whether a search finds such a form is partly chance, and can make similar precursors' binding differ by over 2 eV. The precursor's carbon has no sink in the model's main runs, so any that stays shuts the face, and limits the growth by assumption. A lack of deposition by the precursor alone, or a window's upper end, is therefore no sign that it's stable. In the other limit, if its carbon can also become graphite with no barrier, which may be too easy, the precursor alone first goes on depositing at 50 °C in rev-vdW-DF2. Only bare C atoms and chains become graphite, so any other fragments can jam the face, and delay that by over 100 K.", "rev-vdW-DF2": 323.0, "r²SCAN+rVV10": 323.0, "optB88-vdW": 348.0, "RPBE": 723.0}], "agreement": {"margin": 25.0, "all methods but RPBE": {"on_each_member's_sign": {"agree": 7, "disagree": 0}, "on_each_pair's_order": {"agree": 2, "disagree": 2, "too_close_to_tell": 17}}, "all methods": {"on_each_member's_sign": {"agree": 7, "disagree": 0}, "on_each_pair's_order": {"agree": 2, "disagree": 2, "too_close_to_tell": 17}}, "rev-vdW-DF2 against r²SCAN+rVV10": {"on_each_member's_sign": {"agree": 7, "disagree": 0}, "on_each_pair's_order": {"agree": 2, "disagree": 0, "too_close_to_tell": 19}, "mean_difference": 25.0, "mean_absolute_difference_as_percent_of_the_mean_size": 9.1, "mean_absolute_difference_in_changes_between_members_as_percent_of_their_mean_size": 111.8}, "optB88-vdW against r²SCAN+rVV10": {"on_each_member's_sign": {"agree": 7, "disagree": 0}, "on_each_pair's_order": {"agree": 7, "disagree": 2, "too_close_to_tell": 12}, "mean_difference": 96.4, "mean_absolute_difference_as_percent_of_the_mean_size": 27.4, "mean_absolute_difference_in_changes_between_members_as_percent_of_their_mean_size": 241.2}}}, {"quantity": "the lowest temperature at which the precursor by itself goes on depositing if its carbon can also become graphite with no barrier, in K", "methods_and_checks": ["Our own mean-field simulations of thermal ALD on one face of the film, every 25 °C from 50 to 650 °C, with rate constants from plane-wave DFT: rev-vdW-DF2's structures and vibrations, and each functional's single points. Doses are 10 Pa of the precursor for 2 s and 100 Pa of each co-reactant for 10 s. optB88-vdW is close kin to rev-vdW-DF2, and RPBE has no dispersion, which can give a molecule a false barrier to landing. The model has only the film's own surface and buries free carbon only where a quantity says so, so it can miss the decomposition that ends a real window. It assumes that by-products never return, so that an uphill cycle can run, that a dose of Si or B limits itself, and that just one layer of a compound film can react in a cycle, and mixes freely. It also assumes that H and a co-reactant's own species don't crowd the precursor's, though in DFT's layers they do. Many windows rest on that, so a note gives rev-vdW-DF2's value with shared crowding where it differs. Each cycle has its own list of steps, whose choice can change a carbon-bearing precursor's growth hundreds of times, and decide whether there is any. A full layer can jam, since a step's products need their whole size in it, which can give a false lack of growth. Growth can be very sensitive to those sizes: making one residue 7% smaller cut one cycle's a hundredfold, and giving fragments that differ only in H their own sizes, in place of one, moved some onsets by over 200 K, in several functionals alike. Growth counts as the film's where it's near its composition, the precursor doesn't go on depositing with its residues, and no one foreign solid stays favoured, with over one atom a nm² of its foreign elements on the face, through all the doses (in unlimited growth, the precursor's) of the last cycle, or of most of the last ones where they swing. One usually is after some dose, so a real film may be impure. Growth doesn't count as self-limited where a longer dose of the precursor, or of a co-reactant with Al or Zn, was found to raise the deposit steeply, to several layers. All four functionals put every checked deposition from a halide, a carbonyl or RuO4 too far uphill, by about half of its enthalpy's mean size, so a lack of growth, or etching, may be false even where they agree. This model missed our pass mark against published processes (70% of each outcome right, and temperatures within 50 K, better than guessing their median and 75% in order). So did an earlier version, whose cases guided its changes. It ran at its own doses, on flat faces, and is fitted to no case, but wasn't built blind to any. Growth counted, self-limited or not, at any temperature that the paper tried, unless one foreign solid stayed favoured. The figures are rev-vdW-DF2's. Its new cases are too few for a pass. Of 6 processes that grew the metal, it grew it in 3, but all of those are just old cases with one more dose. In 6 that grew an oxide or a nitride, it grew no metal, but nothing else either. For 7 precursors, its temperatures of decomposition were a mean 219 K from the published ones (42% of the absolute temperature; +162 K with its sign), or 120 K (23%; +40 K) if their carbon can become graphite, against 85 K for guessing their median. Many of the published ones are only upper bounds, and one is disputed. On the old cases, which are no test of the changes, it grew the metal in 19 of the 24 that did (RPBE in 4, and rev-vdW-DF2 in 2 if every adsorbate crowds every other), and wrongly in 3 of the 11 that didn't. It was off by 78 K (16%; +58 K) in 18 lowest reported temperatures of growth, against 47 K for guessing, and by 267 K (50%; +255 K) in 8 of decomposition, or 126 K (24%; +37 K) with graphite, against 86 K. Temperatures outside 50 to 650 °C count as those ends, and without graphite 9 of the 15 precursors didn't decompose below 650 °C. Most of the processes that grew the metal burn the ligands of Ru, Rh or Ir, and none confirms the model's growth from a chloride, or of a silicide or an aluminide. The model also missed our pass mark on published processes for Co, Cu, Ni, Pt, W and four nitrides, with no silicide or aluminide among them. They were listed beforehand, but the model was then changed after runs on closely related cycles, and a few weren't calculated. In rev-vdW-DF2 it grew the metal in 13 of 15 that did (7 if every adsorbate crowds every other, and 4 in RPBE), though two of those were only a Cu precursor's own decomposition. The count stayed at 13 until more of nitrogen's steps were added, which made it 14, but that came after these results had been seen, so the gain is no test. It grew the metal in just 2 of 12 more that had been set aside as poorer tests. It grew a conducting nitride in 2 of 10 that did, and only from 450 °C. Of 28 that gave an oxide, another nitride or nothing, it wrongly grew the conductor in 11 (4 with that crowding), and nothing in 14. With O₂ or O₃ as the only co-reactant, all 12 processes of Co, Cu, Ni and W really gave oxides, but it gave the metal in 7. It was off by a mean 122 K (23% of the absolute temperature; +89 K with its sign) in 11 lowest reported temperatures of growth, most of all on the nitrides, against 79 K for guessing their median. In 11 temperatures of decomposition, many only bounds and none on Cu or Ni, it was off by 264 K (51%; +264 K), or 135 K (26%; +84 K) with graphite, against 66 K. Those figures count as 650 °C the 2 that didn't grow below that, and the 7 that didn't decompose (1 with graphite)."], "members": [{"member": "Cu(P(CH3)3)(acac)", "note": "No temperature can be given in RPBE. Perhaps lower in rev-vdW-DF2, r²SCAN+rVV10 and optB88-vdW. The precursor's carbon has no sink in the model's main runs, so any that stays shuts the face, and limits the growth by assumption. A lack of deposition by the precursor alone, or a window's upper end, is therefore no sign that it's stable. In the other limit, if its carbon can also become graphite with no barrier, which may be too easy, the precursor alone first goes on depositing at 50 °C in rev-vdW-DF2. Only bare C atoms and chains become graphite, so any other fragments can jam the face, and delay that by over 100 K.", "rev-vdW-DF2": 323.0, "r²SCAN+rVV10": 323.0, "optB88-vdW": 323.0}, {"member": "Cu(acac)2", "note": "No temperature can be given in RPBE. With shared crowding, 748 K. As the precursor lands, a ligand already lets go of much of its hold on the metal, so its binding includes that, and its first barriers aren't those of the whole molecule. Whether a search finds such a form is partly chance, and can make similar precursors' binding differ by over 2 eV. The precursor's carbon has no sink in the model's main runs, so any that stays shuts the face, and limits the growth by assumption. A lack of deposition by the precursor alone, or a window's upper end, is therefore no sign that it's stable. In the other limit, if its carbon can also become graphite with no barrier, which may be too easy, the precursor alone first goes on depositing at 450 °C in rev-vdW-DF2. Only bare C atoms and chains become graphite, so any other fragments can jam the face, and delay that by over 100 K.", "rev-vdW-DF2": 723.0, "r²SCAN+rVV10": 723.0, "optB88-vdW": 723.0}, {"member": "Cu(dmap)2", "note": "No temperature can be given in RPBE. Perhaps lower in rev-vdW-DF2, r²SCAN+rVV10 and optB88-vdW. Its outcome depends on steps whose tops weren't found. Published ALD with this precursor runs at 80 to 175 °C, so any deposition by itself there, and the unlimited growth that follows from it, are probably false. As the precursor lands, a ligand already lets go of much of its hold on the metal, so its binding includes that, and its first barriers aren't those of the whole molecule. Whether a search finds such a form is partly chance, and can make similar precursors' binding differ by over 2 eV. The precursor's carbon has no sink in the model's main runs, so any that stays shuts the face, and limits the growth by assumption. A lack of deposition by the precursor alone, or a window's upper end, is therefore no sign that it's stable. In the other limit, if its carbon can also become graphite with no barrier, which may be too easy, the precursor alone first goes on depositing at 50 °C in rev-vdW-DF2. Only bare C atoms and chains become graphite, so any other fragments can jam the face, and delay that by over 100 K.", "rev-vdW-DF2": 323.0, "r²SCAN+rVV10": 323.0, "optB88-vdW": 323.0}, {"member": "Cu(hfac)(cod)", "note": "No temperature can be given in RPBE. Perhaps lower in rev-vdW-DF2, r²SCAN+rVV10 and optB88-vdW. As the precursor lands, a ligand already lets go of much of its hold on the metal, so its binding includes that, and its first barriers aren't those of the whole molecule. Whether a search finds such a form is partly chance, and can make similar precursors' binding differ by over 2 eV. The precursor's carbon has no sink in the model's main runs, so any that stays shuts the face, and limits the growth by assumption. A lack of deposition by the precursor alone, or a window's upper end, is therefore no sign that it's stable. In the other limit, if its carbon can also become graphite with no barrier, which may be too easy, the precursor alone first goes on depositing at 50 °C in rev-vdW-DF2. Only bare C atoms and chains become graphite, so any other fragments can jam the face, and delay that by over 100 K.", "rev-vdW-DF2": 323.0, "r²SCAN+rVV10": 323.0, "optB88-vdW": 323.0}, {"member": "Cu(hfac)(vtms)", "note": "No temperature can be given in rev-vdW-DF2, r²SCAN+rVV10, optB88-vdW and RPBE. The precursor's carbon has no sink in the model's main runs, so any that stays shuts the face, and limits the growth by assumption. A lack of deposition by the precursor alone, or a window's upper end, is therefore no sign that it's stable. In the other limit, if its carbon can also become graphite with no barrier, which may be too easy, the precursor alone still stops up to 650 °C in rev-vdW-DF2. Other residues, or fragments that don't reach bare C, can still shut the face, so that is no sign of stability either."}, {"member": "Cu(hfac)2", "note": "No temperature can be given in rev-vdW-DF2, r²SCAN+rVV10, optB88-vdW and RPBE. As the precursor lands, a ligand already lets go of much of its hold on the metal, so its binding includes that, and its first barriers aren't those of the whole molecule. Whether a search finds such a form is partly chance, and can make similar precursors' binding differ by over 2 eV. The precursor's carbon has no sink in the model's main runs, so any that stays shuts the face, and limits the growth by assumption. A lack of deposition by the precursor alone, or a window's upper end, is therefore no sign that it's stable. In the other limit, if its carbon can also become graphite with no barrier, which may be too easy, the precursor alone still stops up to 650 °C in rev-vdW-DF2. Other residues, or fragments that don't reach bare C, can still shut the face, so that is no sign of stability either."}, {"member": "[Cu(Me-amd)]2", "note": "As the precursor lands, a ligand already lets go of much of its hold on the metal, so its binding includes that, and its first barriers aren't those of the whole molecule. Whether a search finds such a form is partly chance, and can make similar precursors' binding differ by over 2 eV. The precursor's carbon has no sink in the model's main runs, so any that stays shuts the face, and limits the growth by assumption. A lack of deposition by the precursor alone, or a window's upper end, is therefore no sign that it's stable. In the other limit, if its carbon can also become graphite with no barrier, which may be too easy, the precursor alone first goes on depositing at 125 °C in rev-vdW-DF2. Only bare C atoms and chains become graphite, so any other fragments can jam the face, and delay that by over 100 K.", "rev-vdW-DF2": 398.0, "r²SCAN+rVV10": 348.0, "optB88-vdW": 398.0, "RPBE": 698.0}, {"member": "[Cu(iPr-amd)]2", "note": "No temperature can be given in RPBE. Perhaps lower in rev-vdW-DF2, r²SCAN+rVV10 and optB88-vdW. As the precursor lands, a ligand already lets go of much of its hold on the metal, so its binding includes that, and its first barriers aren't those of the whole molecule. Whether a search finds such a form is partly chance, and can make similar precursors' binding differ by over 2 eV. The precursor's carbon has no sink in the model's main runs, so any that stays shuts the face, and limits the growth by assumption. A lack of deposition by the precursor alone, or a window's upper end, is therefore no sign that it's stable. In the other limit, if its carbon can also become graphite with no barrier, which may be too easy, the precursor alone first goes on depositing at 50 °C in rev-vdW-DF2. Only bare C atoms and chains become graphite, so any other fragments can jam the face, and delay that by over 100 K.", "rev-vdW-DF2": 323.0, "r²SCAN+rVV10": 323.0, "optB88-vdW": 323.0}], "agreement": {"margin": 25.0, "all methods but RPBE": {"on_each_member's_sign": {"agree": 6, "disagree": 0}, "on_each_pair's_order": {"agree": 5, "disagree": 0, "too_close_to_tell": 10}}, "all methods": {"on_each_member's_sign": {"agree": 6, "disagree": 0}, "on_each_pair's_order": {"agree": 5, "disagree": 0, "too_close_to_tell": 10}}, "r²SCAN+rVV10 against rev-vdW-DF2": {"on_each_member's_sign": {"agree": 6, "disagree": 0}, "on_each_pair's_order": {"agree": 5, "disagree": 0, "too_close_to_tell": 10}, "mean_difference": -8.33, "mean_absolute_difference_as_percent_of_the_mean_size": 2.1, "mean_absolute_difference_in_changes_between_members_as_percent_of_their_mean_size": 11.2}, "optB88-vdW against rev-vdW-DF2": {"on_each_member's_sign": {"agree": 6, "disagree": 0}, "on_each_pair's_order": {"agree": 9, "disagree": 0, "too_close_to_tell": 6}, "mean_difference": 0.0, "mean_absolute_difference_as_percent_of_the_mean_size": 0.0, "mean_absolute_difference_in_changes_between_members_as_percent_of_their_mean_size": 0.0}}}, {"quantity": "the width of the film's window of self-limited growth up to 400 °C, in K (25 for each temperature in it)", "methods_and_checks": ["Our own mean-field simulations of thermal ALD on one face of the film, every 25 °C from 50 to 650 °C, with rate constants from plane-wave DFT: rev-vdW-DF2's structures and vibrations, and each functional's single points. Doses are 10 Pa of the precursor for 2 s and 100 Pa of each co-reactant for 10 s. optB88-vdW is close kin to rev-vdW-DF2, and RPBE has no dispersion, which can give a molecule a false barrier to landing. The model has only the film's own surface and buries free carbon only where a quantity says so, so it can miss the decomposition that ends a real window. It assumes that by-products never return, so that an uphill cycle can run, that a dose of Si or B limits itself, and that just one layer of a compound film can react in a cycle, and mixes freely. It also assumes that H and a co-reactant's own species don't crowd the precursor's, though in DFT's layers they do. Many windows rest on that, so a note gives rev-vdW-DF2's value with shared crowding where it differs. Each cycle has its own list of steps, whose choice can change a carbon-bearing precursor's growth hundreds of times, and decide whether there is any. A full layer can jam, since a step's products need their whole size in it, which can give a false lack of growth. Growth can be very sensitive to those sizes: making one residue 7% smaller cut one cycle's a hundredfold, and giving fragments that differ only in H their own sizes, in place of one, moved some onsets by over 200 K, in several functionals alike. Growth counts as the film's where it's near its composition, the precursor doesn't go on depositing with its residues, and no one foreign solid stays favoured, with over one atom a nm² of its foreign elements on the face, through all the doses (in unlimited growth, the precursor's) of the last cycle, or of most of the last ones where they swing. One usually is after some dose, so a real film may be impure. Growth doesn't count as self-limited where a longer dose of the precursor, or of a co-reactant with Al or Zn, was found to raise the deposit steeply, to several layers. All four functionals put every checked deposition from a halide, a carbonyl or RuO4 too far uphill, by about half of its enthalpy's mean size, so a lack of growth, or etching, may be false even where they agree. This model missed our pass mark against published processes (70% of each outcome right, and temperatures within 50 K, better than guessing their median and 75% in order). So did an earlier version, whose cases guided its changes. It ran at its own doses, on flat faces, and is fitted to no case, but wasn't built blind to any. Growth counted, self-limited or not, at any temperature that the paper tried, unless one foreign solid stayed favoured. The figures are rev-vdW-DF2's. Its new cases are too few for a pass. Of 6 processes that grew the metal, it grew it in 3, but all of those are just old cases with one more dose. In 6 that grew an oxide or a nitride, it grew no metal, but nothing else either. For 7 precursors, its temperatures of decomposition were a mean 219 K from the published ones (42% of the absolute temperature; +162 K with its sign), or 120 K (23%; +40 K) if their carbon can become graphite, against 85 K for guessing their median. Many of the published ones are only upper bounds, and one is disputed. On the old cases, which are no test of the changes, it grew the metal in 19 of the 24 that did (RPBE in 4, and rev-vdW-DF2 in 2 if every adsorbate crowds every other), and wrongly in 3 of the 11 that didn't. It was off by 78 K (16%; +58 K) in 18 lowest reported temperatures of growth, against 47 K for guessing, and by 267 K (50%; +255 K) in 8 of decomposition, or 126 K (24%; +37 K) with graphite, against 86 K. Temperatures outside 50 to 650 °C count as those ends, and without graphite 9 of the 15 precursors didn't decompose below 650 °C. Most of the processes that grew the metal burn the ligands of Ru, Rh or Ir, and none confirms the model's growth from a chloride, or of a silicide or an aluminide. The model also missed our pass mark on published processes for Co, Cu, Ni, Pt, W and four nitrides, with no silicide or aluminide among them. They were listed beforehand, but the model was then changed after runs on closely related cycles, and a few weren't calculated. In rev-vdW-DF2 it grew the metal in 13 of 15 that did (7 if every adsorbate crowds every other, and 4 in RPBE), though two of those were only a Cu precursor's own decomposition. The count stayed at 13 until more of nitrogen's steps were added, which made it 14, but that came after these results had been seen, so the gain is no test. It grew the metal in just 2 of 12 more that had been set aside as poorer tests. It grew a conducting nitride in 2 of 10 that did, and only from 450 °C. Of 28 that gave an oxide, another nitride or nothing, it wrongly grew the conductor in 11 (4 with that crowding), and nothing in 14. With O₂ or O₃ as the only co-reactant, all 12 processes of Co, Cu, Ni and W really gave oxides, but it gave the metal in 7. It was off by a mean 122 K (23% of the absolute temperature; +89 K with its sign) in 11 lowest reported temperatures of growth, most of all on the nitrides, against 79 K for guessing their median. In 11 temperatures of decomposition, many only bounds and none on Cu or Ni, it was off by 264 K (51%; +264 K), or 135 K (26%; +84 K) with graphite, against 66 K. Those figures count as 650 °C the 2 that didn't grow below that, and the 7 that didn't decompose (1 with graphite)."], "members": [{"member": "Cu(P(CH3)3)(acac)", "note": "The precursor's carbon has no sink in the model's main runs, so any that stays shuts the face, and limits the growth by assumption. A lack of deposition by the precursor alone, or a window's upper end, is therefore no sign that it's stable. In the other limit, if its carbon can also become graphite with no barrier, which may be too easy, the precursor alone first goes on depositing at 50 °C in rev-vdW-DF2. Only bare C atoms and chains become graphite, so any other fragments can jam the face, and delay that by over 100 K. Growth counts as self-limited at 175 °C in optB88-vdW, though it's unlimited at a lower temperature. Only thresholds tell the two apart, so it may still rise in step with the dose. ", "rev-vdW-DF2": 0.0, "r²SCAN+rVV10": 0.0, "optB88-vdW": 0.0, "RPBE": 0.0}, {"member": "Cu(acac)2", "note": "As the precursor lands, a ligand already lets go of much of its hold on the metal, so its binding includes that, and its first barriers aren't those of the whole molecule. Whether a search finds such a form is partly chance, and can make similar precursors' binding differ by over 2 eV. The precursor's carbon has no sink in the model's main runs, so any that stays shuts the face, and limits the growth by assumption. A lack of deposition by the precursor alone, or a window's upper end, is therefore no sign that it's stable. In the other limit, if its carbon can also become graphite with no barrier, which may be too easy, the precursor alone first goes on depositing at 450 °C in rev-vdW-DF2. Only bare C atoms and chains become graphite, so any other fragments can jam the face, and delay that by over 100 K.", "rev-vdW-DF2": 0.0, "r²SCAN+rVV10": 0.0, "optB88-vdW": 0.0, "RPBE": 0.0}, {"member": "Cu(dmap)2", "note": "Its outcome depends on steps whose tops weren't found. Published ALD with this precursor runs at 80 to 175 °C, so any deposition by itself there, and the unlimited growth that follows from it, are probably false. As the precursor lands, a ligand already lets go of much of its hold on the metal, so its binding includes that, and its first barriers aren't those of the whole molecule. Whether a search finds such a form is partly chance, and can make similar precursors' binding differ by over 2 eV. The precursor's carbon has no sink in the model's main runs, so any that stays shuts the face, and limits the growth by assumption. A lack of deposition by the precursor alone, or a window's upper end, is therefore no sign that it's stable. In the other limit, if its carbon can also become graphite with no barrier, which may be too easy, the precursor alone first goes on depositing at 50 °C in rev-vdW-DF2. Only bare C atoms and chains become graphite, so any other fragments can jam the face, and delay that by over 100 K.", "rev-vdW-DF2": 0.0, "r²SCAN+rVV10": 0.0, "optB88-vdW": 0.0, "RPBE": 0.0}, {"member": "Cu(hfac)(cod)", "note": "As the precursor lands, a ligand already lets go of much of its hold on the metal, so its binding includes that, and its first barriers aren't those of the whole molecule. Whether a search finds such a form is partly chance, and can make similar precursors' binding differ by over 2 eV. The precursor's carbon has no sink in the model's main runs, so any that stays shuts the face, and limits the growth by assumption. A lack of deposition by the precursor alone, or a window's upper end, is therefore no sign that it's stable. In the other limit, if its carbon can also become graphite with no barrier, which may be too easy, the precursor alone first goes on depositing at 50 °C in rev-vdW-DF2. Only bare C atoms and chains become graphite, so any other fragments can jam the face, and delay that by over 100 K. Growth counts as self-limited at 175 to 200 °C in rev-vdW-DF2; 225 to 250 °C in optB88-vdW, though it's unlimited at a lower temperature. Only thresholds tell the two apart, so it may still rise in step with the dose.", "rev-vdW-DF2": 0.0, "r²SCAN+rVV10": 0.0, "optB88-vdW": 0.0, "RPBE": 0.0}, {"member": "Cu(hfac)(vtms)", "note": "The precursor's carbon has no sink in the model's main runs, so any that stays shuts the face, and limits the growth by assumption. A lack of deposition by the precursor alone, or a window's upper end, is therefore no sign that it's stable. In the other limit, if its carbon can also become graphite with no barrier, which may be too easy, the precursor alone still stops up to 650 °C in rev-vdW-DF2. Other residues, or fragments that don't reach bare C, can still shut the face, so that is no sign of stability either.", "rev-vdW-DF2": 0.0, "r²SCAN+rVV10": 0.0, "optB88-vdW": 0.0, "RPBE": 0.0}, {"member": "Cu(hfac)2", "note": "As the precursor lands, a ligand already lets go of much of its hold on the metal, so its binding includes that, and its first barriers aren't those of the whole molecule. Whether a search finds such a form is partly chance, and can make similar precursors' binding differ by over 2 eV. The precursor's carbon has no sink in the model's main runs, so any that stays shuts the face, and limits the growth by assumption. A lack of deposition by the precursor alone, or a window's upper end, is therefore no sign that it's stable. In the other limit, if its carbon can also become graphite with no barrier, which may be too easy, the precursor alone still stops up to 650 °C in rev-vdW-DF2. Other residues, or fragments that don't reach bare C, can still shut the face, so that is no sign of stability either.", "rev-vdW-DF2": 0.0, "r²SCAN+rVV10": 0.0, "optB88-vdW": 0.0, "RPBE": 0.0}, {"member": "[Cu(Me-amd)]2", "note": "As the precursor lands, a ligand already lets go of much of its hold on the metal, so its binding includes that, and its first barriers aren't those of the whole molecule. Whether a search finds such a form is partly chance, and can make similar precursors' binding differ by over 2 eV. The precursor's carbon has no sink in the model's main runs, so any that stays shuts the face, and limits the growth by assumption. A lack of deposition by the precursor alone, or a window's upper end, is therefore no sign that it's stable. In the other limit, if its carbon can also become graphite with no barrier, which may be too easy, the precursor alone first goes on depositing at 125 °C in rev-vdW-DF2. Only bare C atoms and chains become graphite, so any other fragments can jam the face, and delay that by over 100 K.", "rev-vdW-DF2": 0.0, "r²SCAN+rVV10": 0.0, "optB88-vdW": 0.0, "RPBE": 0.0}, {"member": "[Cu(iPr-amd)]2", "note": "As the precursor lands, a ligand already lets go of much of its hold on the metal, so its binding includes that, and its first barriers aren't those of the whole molecule. Whether a search finds such a form is partly chance, and can make similar precursors' binding differ by over 2 eV. The precursor's carbon has no sink in the model's main runs, so any that stays shuts the face, and limits the growth by assumption. A lack of deposition by the precursor alone, or a window's upper end, is therefore no sign that it's stable. In the other limit, if its carbon can also become graphite with no barrier, which may be too easy, the precursor alone first goes on depositing at 50 °C in rev-vdW-DF2. Only bare C atoms and chains become graphite, so any other fragments can jam the face, and delay that by over 100 K.", "rev-vdW-DF2": 0.0, "r²SCAN+rVV10": 0.0, "optB88-vdW": 0.0, "RPBE": 0.0}, {"member": "[CuCl]3", "note": "For this halide the functionals may err downhill. rev-vdW-DF2's enthalpy of 1/4 [CuCl]4(g) → Cu(s) + 1/2 Cl2(g) at 25 °C is 0.72 eV, 28% under ωB97M-V's 1.00 (which uses the metal's measured sublimation), and optB88-vdW's is near it. So their growth, above all by the precursor alone, may be false or begin too cold. In rev-vdW-DF2 CuCl's dose is over 10,000 times its vapour pressure at 50 °C, so it would probably just condense there. The model doesn't let it, so any growth there may be false. At 175 to 400 °C in rev-vdW-DF2; 325 to 400 °C in r²SCAN+rVV10; 100 to 400 °C in optB88-vdW; 300 to 325 °C in RPBE growth counts as unlimited only because it's over 30 atoms a nm². It may be saturated, since one layer of Si or B can reduce about 70. Growth counts as self-limited at 350 to 650 °C in RPBE, though it's unlimited at a lower temperature. Only thresholds tell the two apart, so it may still rise in step with the dose.", "rev-vdW-DF2": 0.0, "r²SCAN+rVV10": 0.0, "optB88-vdW": 0.0, "RPBE": 300.0}, {"member": "[CuI]3", "note": "For this halide the functionals may err downhill. rev-vdW-DF2's enthalpy of 1/4 [CuI]4(g) → Cu(s) + 1/2 I2(g) at 25 °C is 0.16 eV, 62% under ωB97M-V's 0.42 (which uses the metal's measured sublimation), and optB88-vdW's is near it. So their growth, above all by the precursor alone, may be false or begin too cold. In rev-vdW-DF2 CuI's dose is over 10,000 times its vapour pressure at 50 to 175 °C, so it would probably just condense there. The model doesn't let it, so any growth there may be false.", "rev-vdW-DF2": 0.0, "r²SCAN+rVV10": 0.0, "optB88-vdW": 75.0, "RPBE": 0.0}], "agreement": {"margin": 25.0, "all methods but RPBE": {"on_each_member's_sign": {"agree": 0, "disagree": 0, "too_close_to_tell": 10}, "on_each_pair's_order": {"agree": 0, "disagree": 0, "too_close_to_tell": 45}}, "all methods": {"on_each_member's_sign": {"agree": 0, "disagree": 0, "too_close_to_tell": 10}, "on_each_pair's_order": {"agree": 0, "disagree": 1, "too_close_to_tell": 44}}, "r²SCAN+rVV10 against rev-vdW-DF2": {"on_each_member's_sign": {"agree": 0, "disagree": 0, "too_close_to_tell": 10}, "on_each_pair's_order": {"agree": 0, "disagree": 0, "too_close_to_tell": 45}, "mean_difference": 0.0, "mean_absolute_difference_as_percent_of_the_mean_size": null, "mean_absolute_difference_in_changes_between_members_as_percent_of_their_mean_size": null}, "optB88-vdW against rev-vdW-DF2": {"on_each_member's_sign": {"agree": 0, "disagree": 0, "too_close_to_tell": 10}, "on_each_pair's_order": {"agree": 0, "disagree": 0, "too_close_to_tell": 45}, "mean_difference": 7.5, "mean_absolute_difference_as_percent_of_the_mean_size": null, "mean_absolute_difference_in_changes_between_members_as_percent_of_their_mean_size": null}, "RPBE against rev-vdW-DF2": {"on_each_member's_sign": {"agree": 0, "disagree": 0, "too_close_to_tell": 10}, "on_each_pair's_order": {"agree": 0, "disagree": 0, "too_close_to_tell": 45}, "mean_difference": 30.0, "mean_absolute_difference_as_percent_of_the_mean_size": null, "mean_absolute_difference_in_changes_between_members_as_percent_of_their_mean_size": null}}}]}